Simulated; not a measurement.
{"formula": "Ce2NiO2Se2", "space_group": "P-4m2", "property": "plasma frequency and Fermi velocity", "method": {"name": "r²SCAN", "program": "The DFT code and BoltzTraP2 26.3.1", "known_error": "In our tests on 28 metals, its plasma frequencies missed the measured ones by 13% in the median and were mostly too high, most of all in the magnets Fe and FeSn, at 1.7 and 2.6 times the measured."}, "notes": ["BoltzTraP2 interpolated the bands from 400 irreducible k-points. The sums over the Fermi surface are at 300 K, without spin–orbit coupling. The plasma frequency is Drude's, unscreened. All electrons are taken to have one mean free path λ, which isn't calculated. Correlations that make electrons heavier are left out.", "These are the figures of the magnetic order that is given, and can change much with that order.", "Where Ce's 4f states lie at the Fermi level, their correlation can make the real velocity and plasma frequency far lower.", "The remaining notes are on the crystal's structure and ground state.", "r²SCAN leaves the 4f electron of trivalent Ce at the Fermi level, which can make an insulator a metal. A partly filled 4f shell has several states in r²SCAN, and a calculation can end in one that is up to 0.1 eV per atom above the lowest.", "Without a U, r²SCAN can turn an insulating sulfide or selenide with moments into a metal, as r²SCAN did GaV₄S₈ in our tests, though most such metals had no gap in HSE06 either.", "r²SCAN can give a metal moments that are too large, or that the real one lacks, and can choose the wrong order."], "structure": {"cell": {"a": 3.979, "c": 7.854}, "sites": [["Ce", "2g", 0, 0.5, 0.3419], ["Ni", "1a", 0, 0, 0], ["O", "1c", 0.5, 0.5, 0.5], ["O", "1d", 0, 0, 0.5], ["Se", "2g", 0, 0.5, 0.8448]], "relaxed_in": "r²SCAN", "starting_structure": "a guess, made by putting other elements into another crystal's structure, and relaxing or resizing it with learned potentials"}, "values": {"plasma_frequency_eV": 1.07, "rms_fermi_velocity_1e5_m_per_s": 1.0, "resistivity_times_mean_free_path_1e-16_ohm_m2": 51.4, "lowest_plasma_frequency_eV": 0.64, "highest_plasma_frequency_eV": 1.23, "resistivity_times_mean_free_path_along_best_axis_1e-16_ohm_m2": 39.6, "resistivity_times_mean_free_path_along_worst_axis_1e-16_ohm_m2": 127, "spin_polarisation_of_current_percent": 18}, "ground_state": {"method": "r²SCAN", "program": "dft", "energy_above_hull_meV_per_atom": 0, "magnetic_order": "ferrimagnetic", "kind_of_order_is_decided_in_this_method": false}, "notes_on_the_results": {"notes": ["The plasma frequency is 1.23 eV in the ab plane and 0.64 along c, with a root mean square of 1.07.", "The resistivity times λ is 39.6 × 10⁻¹⁶ Ω m² in the ab plane and 127 along c, with a harmonic mean of 51.4.", "The mean plasma frequency is 0.82 eV for the majority spin and 0.68 eV for the minority spin, which add in squares. In these sums the two spins have 0.71 and 0.07 states per eV and atom, with root-mean-square velocities of 0.80 and 2.10 × 10⁵ m/s. With one relaxation time, the current's spin polarisation is 18%, in favour of the majority spin."]}, "run_times": {"this_property": ["r²SCAN single point with band energies, 5 runs (7 atoms, 784 k-points, spin-polarised): from 12 s (bands at 165 k-points) to 48 s (bands at 320 k-points) on 16 vCPUs, summing to 2.6 min.", "BoltzTraP2, band interpolation and Boltzmann transport, 3 runs (7 atoms, 9 bands): from 4 s (72 irreducible k-points) to 5 s (400 irreducible k-points) on 4 vCPUs (Intel Xeon), summing to 13 s.", "Together these used 42 vCPU-minutes."]}}